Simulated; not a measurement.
{"formula": "BaNiAl", "space_group": "P2_13", "property": "Bader charges", "method": {"name": "r²SCAN, with Bader's analysis of the density", "program": "our DFT code", "known_error": "In our tests on over 100 crystals, our DFT code's and VASP's mean charges of an element differed by 0.01 e in the median, and by about 0.3 e at most, in perchlorates, where our DFT code's match a calculation with all the electrons."}, "notes": ["A Bader charge is not an oxidation state: in a salt it's usually smaller, and in an alloy it also counts how the atoms share the space.", "Our own script averages the atoms' charges, and gives any maximum of the density on a bond between two like atoms of a non-metal or metalloid to those atoms.", "Electrons between the atoms, as in an electride, count as an atom's unless the density has a maximum there."], "structure": {"cell": {"a": 6.729}, "sites": [["Ba", "4a", 0.3395, 0.3395, 0.3395], ["Ni", "4a", 0.092, 0.092, 0.092], ["Al", "4a", 0.6472, 0.6472, 0.6472]], "relaxed_in": "r²SCAN", "starting_structure": "a guess, made by putting other elements into a structure that a learned potential had relaxed, and scaling its cell"}, "values": {"mean_charges_e": {"Ba": 1.13, "Ni": -1.96, "Al": 0.82}, "mean_basin_volumes_Å3": {"Ba": 28.8, "Ni": 29.7, "Al": 17.7}}, "ground_state": {"method": "r²SCAN", "program": "our DFT code", "energy_above_hull_meV_per_atom": 233, "magnetic_order": "none"}, "run_times": {"this_property": ["Our DFT code, r²SCAN single point with Bader charges (12 atoms, 432 k-points): 37 s on 4 vCPUs (AMD EPYC)."]}}